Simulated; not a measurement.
{"series": "Adsorption of oxidants on bare α-quartz SiO₂(0001), closed by siloxane bridges", "what_changes": "the oxidant", "about": "These values are gathered from the members' own records, and the series may have further members that aren't given here. A pair of members is compared in the methods that have both. The methods disagree on it if two put it in opposite orders, each by more than any stated margin, and it's otherwise too close to tell if one is within that margin. Signs are counted likewise. A percentage is null where the mean size is within the margin. Agreement between methods doesn't show that they're right.", "quantities": [{"quantity": "adsorption energy, in eV", "methods_and_checks": ["Plane-wave PAW DFT, with one adsorbate in a periodic slab's cell. A learned potential proposed the poses, r²SCAN+rVV10 relaxed the best, and the other functionals took its lowest structure, which they relaxed again on metals and left as it was elsewhere, so another form may be lower in them. Each value is for the lowest structure found in which the adsorbate stays whole, counted from the clean slab and the free adsorbate, and is negative for binding. A member that reacted in every start, or in effect in its lowest structure, is missing. Reactions weren't searched for and no barrier was calculated, so a member with no remark on a lower product may be only metastable too. Members can also differ in their cell, as each one's coverage shows, and unlike surfaces in their slab's thickness and in how fully they're ended."], "members": [{"member": "H2O", "note": "0.7 per nm²; no bond to the surface; its class is unchecked against measurements", "r²SCAN+rVV10": -0.2, "rev-vdW-DF2": -0.17, "RPBE-D3": -0.2, "HSE06-D3": -0.18, "ωB97M-V": -0.19}, {"member": "H2O2", "note": "0.7 per nm²; hydrogen-bonded; its class is unchecked against measurements", "r²SCAN+rVV10": -0.3, "rev-vdW-DF2": -0.25, "RPBE-D3": -0.26, "HSE06-D3": -0.25, "ωB97M-V": -0.29}, {"member": "O2", "note": "0.7 per nm²; no bond to the surface; its class is unchecked against measurements", "r²SCAN+rVV10": -0.12, "rev-vdW-DF2": -0.1, "RPBE-D3": -0.1, "HSE06-D3": -0.1, "ωB97M-V": -0.11}, {"member": "O3", "note": "0.7 per nm²; no bond to the surface; its class is unchecked against measurements", "r²SCAN+rVV10": -0.24, "rev-vdW-DF2": -0.18, "RPBE-D3": -0.16, "HSE06-D3": -0.17, "ωB97M-V": -0.22}, {"member": "N2O", "note": "0.7 per nm²; no bond to the surface; its class is unchecked against measurements", "r²SCAN+rVV10": -0.22, "rev-vdW-DF2": -0.18, "RPBE-D3": -0.19, "HSE06-D3": -0.22, "ωB97M-V": -0.23}, {"member": "CO2", "note": "0.7 per nm²; no bond to the surface; its class is unchecked against measurements", "r²SCAN+rVV10": -0.22, "rev-vdW-DF2": -0.17, "RPBE-D3": -0.19, "HSE06-D3": -0.22, "ωB97M-V": -0.22}], "agreement": {"margin": 0.05, "all methods": {"on_each_member's_sign": {"agree": 6, "disagree": 0}, "on_each_pair's_order": {"agree": 7, "disagree": 0, "too_close_to_tell": 8}}, "rev-vdW-DF2 against r²SCAN+rVV10": {"on_each_member's_sign": {"agree": 6, "disagree": 0}, "on_each_pair's_order": {"agree": 9, "disagree": 0, "too_close_to_tell": 6}, "mean_difference": 0.0417, "mean_absolute_difference_as_percent_of_the_mean_size": 19.2, "mean_absolute_difference_in_changes_between_members_as_percent_of_their_mean_size": 26.5}, "RPBE-D3 against r²SCAN+rVV10": {"on_each_member's_sign": {"agree": 6, "disagree": 0}, "on_each_pair's_order": {"agree": 9, "disagree": 0, "too_close_to_tell": 6}, "mean_difference": 0.0333, "mean_absolute_difference_as_percent_of_the_mean_size": 15.4, "mean_absolute_difference_in_changes_between_members_as_percent_of_their_mean_size": 45.1}, "HSE06-D3 against r²SCAN+rVV10": {"on_each_member's_sign": {"agree": 6, "disagree": 0}, "on_each_pair's_order": {"agree": 7, "disagree": 0, "too_close_to_tell": 8}, "mean_difference": 0.0267, "mean_absolute_difference_as_percent_of_the_mean_size": 12.3, "mean_absolute_difference_in_changes_between_members_as_percent_of_their_mean_size": 49.0}, "ωB97M-V against r²SCAN+rVV10": {"on_each_member's_sign": {"agree": 6, "disagree": 0}, "on_each_pair's_order": {"agree": 9, "disagree": 0, "too_close_to_tell": 6}, "mean_difference": 0.00667, "mean_absolute_difference_as_percent_of_the_mean_size": 4.6, "mean_absolute_difference_in_changes_between_members_as_percent_of_their_mean_size": 17.6}}}]}